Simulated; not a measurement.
{"title": "Sb (adatom) + As (top layer) → Sb (top layer) + As (adatom), on GaAs(110)", "sort": "incorporation of an adatom", "process": "epitaxy on GaAs from the vapour, or its doping, pretreatment or contamination", "equation": "Sb (adatom) + As (top layer) → Sb (top layer) + As (adatom)", "surface": "GaAs(110): unreconstructed, and the face of cleavage rather than the usual one of growth. It is clean.", "series": [{"series": "incorporation of an adatom, as the dopant changes (its sublattice: anion sites; crystal: GaAs; face: (110); cover: none)", "what_changes": "the dopant", "here": "Sb"}, {"series": "incorporation of an adatom, as the crystal changes (dopant: Sb; its sublattice: anion sites; face: (110); cover: none)", "what_changes": "the crystal", "here": "GaAs"}], "method": {"slab": "The slab has 5 atomic layers, and was built at the bulk's r²SCAN+rVV10 lattice constants. Its lowest layer is held, as is the underside's ending of H. The top's reconstruction and cover were chosen, and weren't tested against others. For this record DFT relaxed all but the 24 held atoms of the slab's 73 (Ga₃₀SbAs₃₀H₁₂), in a periodic cell of 11.98 by 11.30 Å at 90° (1.35 nm²) that is 25 Å high.", "dft": "Plane-wave PAW DFT in our DFT code, with a cutoff of 510 eV (around which the plane waves fade out), a 2×2 mesh of k-points shifted from Γ by 0.5 and 0.5 of a step, Gaussian smearing of 0.02 eV and a dipole correction. Structures were converged on r²SCAN+rVV10's own forces, to 0.03 eV/Å unless a doubt says otherwise, by our optimiser, in which a learned potential only chooses the next point. Each energy is then a single point with a search for lower electronic states, magnetic ones included. The values in HSE06-D3(BJ), rev-vdW-DF2 and RPBE are such single points on r²SCAN+rVV10's structures, and not those methods' own minima or saddles. RPBE has no dispersion term, so can put a state that dispersion binds, as it does a large adsorbed molecule, far too high.", "search": "Where a state's sites or forms were searched, that was done with the potential PET-MAD (PET-MAD-S 1.6, learned from r²SCAN without spin), with D3(BJ) added. DFT relaxed the lowest few, and its lowest is given, passing over any that were seen to have split or swapped atoms. A lower form may exist."}, "known_errors": ["This sort of energy hasn't been checked against measurements.", "On our structures, mostly of non-metals, VASP's single points repeated 133 of r²SCAN+rVV10's barriers to 0.008 eV on average (1% of their mean size), and 159 reaction energies to 0.012 eV (1%). A finer k-mesh moved such values by under 0.01 eV on average (under 1%), and by 0.17 eV at most.", "Energies are electronic ones, extrapolated to no smearing, with no zero-point, thermal or entropy terms and no spin–orbit coupling. They hold for this slab and coverage, and the slab's size wasn't varied for this case."], "values": [{"quantity": "incorporation energy", "definition": "The change in energy as an adatom of Sb and one As atom of the top layer swap roles, which is negative where that is favoured. Each adatom is in the lowest place that was found near the site, other than those in which it enters the lattice, which can be lower. The displaced atom is kept out of the dopant's own bonds, where it can lie lower. No path between the two was calculated.", "eV": {"r²SCAN+rVV10": 0.44, "HSE06-D3(BJ)": 0.46, "rev-vdW-DF2": 0.46, "RPBE": 0.46}, "agreement": "The slab's 3 methods with dispersion agree on the sign, and span 0.02 eV, or 5% of r²SCAN+rVV10's value. RPBE, without dispersion, has the same sign as r²SCAN+rVV10."}], "states": {"about": "All of these are r²SCAN+rVV10's, unless a key names another method. An atom's number is its place in the cell, and a bonded neighbour is any atom within about 1.3 times the sum of the covalent radii, which at a saddle can be a mere contact. Atoms' moments are Hirshfeld's. A slab's gap and edges are those of the whole thin slab at its k-points, surface states and underside included, so they aren't the material's own. Those points omit Γ, so they can overstate even the slab's gap, and serve only to compare states. The dipole is the whole cell's, and is positive where its positive end is on top.", "each": [{"state": "Sb as an adatom", "formula": "Ga₃₀SbAs₃₀H₁₂", "forms_relaxed_by_dft": 3, "bonded_neighbours_Å": {"Sb73": "As8 2.75, Ga4 2.88, Ga5 2.88", "As2": "Ga14 2.43, Ga5 2.46, Ga4 2.46"}, "bader_charges_e": {"Sb73": 0.05, "As2": -0.63}, "moments_muB": {"cell": 1.0, "Sb73": 0.58, "As2": 0.13}, "gap_eV": {"r²SCAN+rVV10": 0.81, "HSE06-D3(BJ)": 1.15}, "band_edges_from_the_vacuum_eV": {"r²SCAN+rVV10": {"highest_filled": -5.2, "lowest_empty": -4.39}, "HSE06-D3(BJ)": {"highest_filled": -5.35, "lowest_empty": -4.2}}, "dipole_e_Å": -0.08, "positions_Å": "As2 3.99 1.09 15.49; Ga4 2.11 2.63 15.11; Ga5 5.88 2.62 15.11; As8 3.99 6.75 15.29; Ga14 3.99 -0.03 13.34; Sb73 3.99 4.29 16.52"}, {"state": "Sb in the top layer, and the As atom that it displaced as an adatom nearby", "formula": "Ga₃₀SbAs₃₀H₁₂", "forms_relaxed_by_dft": 8, "bonded_neighbours_Å": {"As73": "Ga5 2.49, Ga6 2.53, As3 2.53", "Sb2": "Ga5 2.60, Ga4 2.60, Ga14 2.68"}, "bader_charges_e": {"As73": -0.23, "Sb2": -0.23}, "moments_muB": {"cell": 1.0, "As73": 0.58, "As3": 0.13}, "gap_eV": {"r²SCAN+rVV10": 0.81, "HSE06-D3(BJ)": 1.21}, "band_edges_from_the_vacuum_eV": {"r²SCAN+rVV10": {"highest_filled": -5.4, "lowest_empty": -4.59}, "HSE06-D3(BJ)": {"highest_filled": -5.57, "lowest_empty": -4.36}}, "dipole_e_Å": -0.11, "positions_Å": "Sb2 4.03 1.13 15.80; As3 8.03 0.93 15.47; Ga4 1.93 2.41 14.95; Ga5 6.09 2.56 15.10; Ga6 9.99 2.46 15.00; Ga14 4.00 -0.04 13.39; As73 8.07 3.26 16.44"}]}, "run_times": ["relaxations with the learned potential PET-MAD and D3(BJ), 2 runs (73 atoms): 81 to 144 s each on 8 vCPUs (AMD EPYC).", "r²SCAN+rVV10 relaxation in our DFT code, with the learned potential PET-MAD choosing the steps, 11 runs (73 atoms): 231 to 2,952 s each on 16 vCPUs (AMD EPYC, Intel Xeon).", "r²SCAN+rVV10 single point in our DFT code, with a search for lower electronic states, 11 runs (73 atoms): 126 to 924 s each on 16 vCPUs (AMD EPYC, Intel Xeon).", "rev-vdW-DF2 single point in our DFT code, with a search for lower electronic states, 2 runs (73 atoms): 107 to 137 s each on 16 vCPUs (AMD EPYC, Intel Xeon).", "RPBE single point in our DFT code, with a search for lower electronic states, 2 runs (73 atoms): 127 to 140 s each on 16 vCPUs (AMD EPYC).", "HSE06-D3(BJ) single point in our DFT code, with a search for lower electronic states, 2 runs (73 atoms): 22 s each on one H100."]}